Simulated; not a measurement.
{"material": "I4₁md NbAs(101) on I4₁/amd LuPO₄(100)", "family": "metals on semiconductors and insulators", "design": {"substrate": "LuPO4", "film": "NbAs", "fit": 1}, "method": "One abrupt interface between two stoichiometric slabs in vacuum, at 0 K, with the film strained to the substrate. Indices are on the axes of each space group's standard setting. Each crystal was relaxed beforehand in r²SCAN+rVV10 in VASP. The learned potential PET-MAD ranked its faces and endings, and with D3 chose the arrangement, and but for magnetic metals and some other magnets set the film's thinning and inner displacements and each slab's far face, which DFT holds as they are. r²SCAN+rVV10 in our DFT code (PAW, 480 eV, dipole correction) relaxed up to 6 Å on each side of the interface, and the same atoms of each slab alone, for up to three pairs of endings. The values are those of the pair with the highest work of separation less the cost of its two cuts, which is the potential's less what the bare slabs gain in DFT. Band edges are those of the unstrained bulk crystals in HSE06, plus any spin–orbit shift from r²SCAN in VASP, lined up by the atoms' potentials in each slab's middle, and followed to the interface along any field there.", "check_against_measurements": {"summary": "The barriers were compared with published measurements on 249 pairs, whatever face was measured and with a pair's two barriers related by its measured gap, and were 0.45 eV off for electrons and 0.53 for holes (root mean square), with the largest misses on wide gaps. Their differences between two substrates under one metal beat predicting none, though for electrons only narrowly without the gaps of over 5 eV, but those between two metals on one substrate didn't: they were 0.44 eV off against 0.38, though 70% of those measured at 0.2 eV or more had the right sign. The works were compared with those of 62 pairs, mostly from liquid drops on ceramics or glass and then raised by 28% (the median by which the solid metals' calculated surface energies exceed their liquids' measured surface tensions), and were 0.76 J/m² too high on average, most of all on nitrides, SiC and diamond, and their differences were worse than predicting none (1.04 against 0.54 J/m²). The dipole is unchecked. Where two metals' barriers were calculated to differ by 0.65 eV or more, the measured difference was typically a third of that, so a ranking of metals is the calculation's, and may not hold in real contacts. The 25 electron barriers that were calculated at 0.6 eV or less, with 1.5 eV or more for holes, were 0.5 eV too low on average. About a fifth of the library was added after this comparison: most of its magnets, ordered alloys and semimetals, every crystal of over 24 atoms, and those with Pr, Nd or a noble gas. Eleven electron barriers with those metals, seven of them Cr's, were then 0.77 eV off, or 0.43 without Cr on BN, which was 2.2 eV too low. Three more were stopped unfinished.", "properties": {"electron barrier": {"bar": "missed, with an error in a change of substrate of 0.63 eV, against a bar of 0.40 and 1.31 for predicting no change", "least_change_taken_as_resolved": "0.65 eV"}, "hole barrier": {"bar": "missed, with an error in a change of substrate of 0.80 eV, against a bar of 0.40 and 1.71 for predicting no change", "least_change_taken_as_resolved": "0.8 eV"}}, "failed": {"a barrier's change between two metals on one substrate": "an error of 0.44 eV, against a bar of 0.40 and 0.38 for predicting no change", "work of separation": "an error in a change of 1.04 J/m², against a bar of 0.45 and 0.54 for predicting no change"}}, "known_limit": "Against measurements of liquid metals on crystals with a gap, this method's works of separation did worse than predicting no change. They are those of ideal, clean faces, and can be many times the measured ones, above all on diamond, SiC and nitrides. Where our DFT code holds a lanthanide's 4f shell in the core, it uses pslibrary's PAW files with an added f projector. That projector was set by agreement with VASP, so a repeat in VASP isn't wholly independent.", "warnings": ["The 4f electrons of Lu are held in the core, as for a trivalent atom, by pslibrary's PAW files with an added f projector that was set by agreement with VASP.", "Nothing tests how far the two crystals would react in time, or whether this interface could be grown. Other faces, endings or oxygen contents can give very different values."], "substrate": {"formula": "LuPO4", "space_group": "I4_1/amd", "lattice_lengths_A": [6.708, 6.708, 5.913], "face": "(100)", "cells_in_the_ending": 1, "outer_planes_before_relaxing": "O₂, Lu₂P₂O₄ at 1.2 Å, O₂ at 2.4 Å", "on_the_relaxed_bare_face": "each element's outermost atom lies at a depth of 0.0 Å for O, 1.1 Å for P and 1.2 Å for Lu", "hse06_gap_eV": 8.29, "r2scan_rvv10_gap_without_spin_orbit_coupling_eV": 7.06, "spin_orbit_coupling_included": true, "bare_ionisation_energy_eV": 8.93, "bare_electron_affinity_eV": 0.64}, "film": {"formula": "NbAs", "space_group": "I4_1md", "lattice_lengths_A": [3.454, 3.454, 11.718], "face": "(101)", "cells_in_the_ending": 1, "outer_planes_before_relaxing": "As, Nb at 0.6 Å, Nb at 1.4 Å, As at 2.5 Å", "on_the_relaxed_bare_face": "each element's outermost atom lies at a depth of 0.0 Å for As and 0.7 Å for Nb", "note": "The lattice lengths are the unstrained crystal's, and the bare levels the strained film's.", "bare_work_function_eV": 4.44}, "fit": "4 cells of NbAs(101) on 2 of LuPO₄(100), with [010] along [010], in 79.3 Å² and 208 atoms; the film is strained by −2.9% and −3.2% in the plane and +2.8% along its normal", "values": {"electron_barrier_eV": 3.51, "hole_barrier_eV": 4.78, "work_of_separation_J_per_m2": 1.22, "shortest_distance_across_A": 2.23, "interface_dipole_eV": 0.28}, "standard_errors": {}, "definitions": {"electron_barrier_eV": "The substrate's conduction edge less the Fermi level.", "hole_barrier_eV": "The Fermi level less the substrate's valence edge.", "work_of_separation_J_per_m2": "The energy to part the interface into two relaxed slabs, with the film still strained.", "shortest_distance_across_A": "The shortest distance between an atom of the substrate and one of the film.", "interface_dipole_eV": "How far joining raises the film's levels against the substrate's, from where a common vacuum level puts them."}, "search": ["the learned potential PET-MAD, with D3's dispersion, relaxed 32 placings of 2 pairs of endings, and has a work of separation of 1.30 J/m² for this one", "LuPO₄ ends, before relaxing and in one cell of its face, in O₂, Lu₂P₂O₄ at 1.2 Å, O₂ at 2.4 Å", "NbAs ends, before relaxing and in one cell of its face, in As, Nb at 0.6 Å, Nb at 1.4 Å, As at 2.5 Å"], "other_endings": ["in the same DFT with NbAs ending in As, As at 0.8 Å, Nb at 1.4 Å, Nb at 2.2 Å, which ranks 0.89 J/m² behind: electron barrier 5.40 eV, hole barrier 2.89 eV, dipole −0.60 eV and work of separation 0.54 J/m², with a bare work function of 5.45 eV for NbAs and As–O nearest across (its joined cell's furthest atom, of As, moved 0.21 Å)"], "bonding": "shortest distance across 2.23 Å (Nb–O, the film's atom first); contacts within 1.17 times their covalent radii and 0.7 Å of both atoms' shortest: Nb–O 5.0 per nm² at 2.23–2.28 Å, As–Lu 5.0 per nm² at 2.99–3.09 Å", "structure": {"cell_A": [[0.0, 6.708, 0.0], [-11.825, 0.0, 0.0], [0.0, 0.0, 48.0]], "symbols": "O O Lu Lu P P O O O O O O O O Lu Lu P P O O O O O O O O Lu Lu P P O O O O O O O O Lu Lu P P O O O O O O O O Lu Lu P P O O O O O O O O Lu Lu P P O O O O O O O O Lu Lu P P O O O O O O O O Lu Lu P P O O O O O O O O Lu Lu P P O O O O O O O O Lu Lu P P O O O O O O O O Lu Lu P P O O O O O O O O Lu Lu P P O O O O O O As Nb Nb As As Nb Nb As As Nb Nb As As Nb Nb As As Nb Nb As As Nb Nb As As Nb Nb As As Nb Nb As As Nb Nb As As Nb Nb As As Nb Nb As As Nb Nb As As Nb Nb As As Nb Nb As As Nb Nb As As Nb Nb As", "substrate_atoms": 144, "positions_from_the_learned_potential_A": [[-1.01, 3.35, 7.19], [-0.47, 0.0, 7.19], [-4.51, 0.0, 8.44], [-2.88, 3.36, 8.44], [-5.91, 3.35, 8.3], [-1.48, 6.71, 8.3], [-4.9, 2.18, 8.29], [-2.49, 1.18, 8.29], [-4.9, 4.53, 8.29], [-2.49, 5.53, 8.29], [-0.6, 6.71, 9.59], [-0.88, 3.35, 9.59], [-3.94, 6.71, 10.58], [-3.46, 3.36, 10.58], [-1.45, 3.36, 11.75], [-5.94, 0.0, 11.76], [-2.97, 6.71, 11.77], [-4.42, 3.35, 11.78], [-2.01, 5.51, 11.77], [-5.38, 4.55, 11.78], [-2.01, 1.2, 11.77], [-5.38, 2.16, 11.77], [-3.47, 3.35, 12.98], [-3.92, 6.71, 12.98], [-0.96, 3.35, 13.94], [-0.52, 6.71, 13.94], [-4.43, 6.71, 15.14], [-2.96, 3.35, 15.14], [-5.91, 3.35, 15.14], [-1.48, 6.71, 15.14], [-4.95, 2.16, 15.14], [-2.44, 1.2, 15.14], [-4.95, 4.55, 15.14], [-2.44, 5.51, 15.14], [-0.52, 6.71, 16.34], [-0.96, 3.35, 16.34], [-3.92, 0.0, 17.3], [-3.47, 3.35, 17.3], [-1.48, 3.35, 18.49], [-5.91, 6.71, 18.49], [-2.96, 6.71, 18.49], [-4.43, 3.35, 18.49], [-1.99, 5.51, 18.49], [-5.4, 4.55, 18.49], [-1.99, 1.2, 18.49], [-5.4, 2.16, 18.49], [-3.47, 3.35, 19.69], [-3.92, 6.71, 19.69], [-0.96, 3.35, 20.65], [-0.52, 6.71, 20.65], [-4.43, 0.0, 21.85], [-2.96, 3.36, 21.84], [-5.93, 3.35, 21.86], [-1.47, 6.71, 21.85], [-4.95, 2.16, 21.87], [-2.43, 1.2, 21.88], [-4.98, 4.55, 21.89], [-2.44, 5.52, 21.85], [-0.51, 6.68, 23.06], [-0.98, 3.39, 23.05], [-3.9, 6.67, 24.08], [-3.43, 3.46, 24.06], [-1.49, 3.44, 25.24], [-5.89, 0.0, 25.22], [-2.94, 0.11, 25.27], [-4.46, 3.42, 25.19], [-1.98, 5.62, 25.36], [-5.48, 4.56, 25.12], [-1.99, 1.29, 25.15], [-5.36, 2.18, 25.08], [-3.61, 3.54, 26.47], [-3.88, 0.26, 26.48], [-6.93, 3.35, 7.19], [-6.38, 0.0, 7.19], [-10.43, 0.0, 8.44], [-8.79, 3.36, 8.44], [-11.82, 3.35, 8.3], [-7.4, 6.71, 8.3], [-10.81, 2.18, 8.29], [-8.41, 1.18, 8.29], [-10.81, 4.53, 8.29], [-8.41, 5.53, 8.29], [-6.51, 6.71, 9.59], [-6.79, 3.35, 9.59], [-9.85, 6.71, 10.58], [-9.37, 3.36, 10.58], [-7.37, 3.36, 11.75], [-0.02, 0.0, 11.76], [-8.88, 6.71, 11.77], [-10.33, 3.35, 11.78], [-7.93, 5.51, 11.77], [-11.29, 4.55, 11.78], [-7.93, 1.2, 11.77], [-11.29, 2.16, 11.77], [-9.38, 3.35, 12.98], [-9.83, 6.71, 12.98], [-6.88, 3.35, 13.94], [-6.43, 6.71, 13.94], [-10.35, 6.71, 15.14], [-8.87, 3.35, 15.14], [0.0, 3.35, 15.14], [-7.39, 6.71, 15.14], [-10.86, 2.16, 15.14], [-8.35, 1.2, 15.14], [-10.86, 4.55, 15.14], [-8.35, 5.51, 15.14], [-6.43, 6.71, 16.34], [-6.88, 3.35, 16.34], [-9.83, 0.0, 17.3], [-9.38, 3.35, 17.3], [-7.39, 3.35, 18.49], [0.0, 6.71, 18.49], [-8.87, 6.71, 18.49], [-10.35, 3.35, 18.49], [-7.91, 5.51, 18.49], [-11.31, 4.55, 18.49], [-7.91, 1.2, 18.49], [-11.31, 2.16, 18.49], [-9.38, 3.35, 19.69], [-9.83, 6.71, 19.69], [-6.88, 3.35, 20.65], [-6.43, 6.71, 20.65], [-10.34, 0.0, 21.85], [-8.87, 3.35, 21.84], [-0.02, 3.36, 21.86], [-7.38, 0.0, 21.85], [-10.89, 2.16, 21.89], [-8.35, 1.19, 21.85], [-10.86, 4.55, 21.87], [-8.34, 5.51, 21.88], [-6.43, 0.03, 23.06], [-6.9, 3.32, 23.05], [-9.81, 0.03, 24.08], [-9.35, 3.25, 24.06], [-7.41, 3.27, 25.24], [-11.81, 0.0, 25.22], [-8.85, 6.6, 25.27], [-10.37, 3.29, 25.19], [-7.91, 5.41, 25.14], [-11.27, 4.53, 25.08], [-7.89, 1.09, 25.36], [-11.39, 2.15, 25.13], [-9.52, 3.17, 26.47], [-9.79, 6.45, 26.48], [-7.04, 2.51, 40.81], [-4.9, 2.5, 39.49], [-7.46, 4.18, 38.8], [-3.44, 4.18, 38.16], [-6.15, 2.51, 37.31], [-3.81, 2.5, 36.16], [-6.5, 4.18, 35.36], [-2.44, 4.18, 34.72], [-5.16, 2.51, 33.92], [-2.84, 2.51, 32.77], [-5.5, 4.17, 31.96], [-7.36, 2.5, 31.38], [-4.16, 2.47, 30.49], [-7.7, 4.16, 29.43], [-4.38, 4.06, 28.52], [-6.37, 2.49, 27.95], [-1.12, 4.19, 40.81], [-10.82, 4.18, 39.49], [-1.55, 5.86, 38.8], [-9.35, 5.86, 38.16], [-0.23, 4.18, 37.31], [-9.73, 4.18, 36.16], [-0.59, 5.86, 35.36], [-8.35, 5.86, 34.72], [-11.07, 4.19, 33.92], [-8.75, 4.18, 32.77], [-11.41, 5.88, 31.95], [-1.44, 4.19, 31.38], [-10.07, 4.23, 30.49], [-1.76, 5.87, 29.44], [-10.35, 5.96, 28.55], [-0.46, 4.21, 27.95], [-7.04, 5.86, 40.81], [-4.9, 5.86, 39.49], [-7.46, 0.83, 38.8], [-3.44, 0.83, 38.16], [-6.15, 5.86, 37.31], [-3.81, 5.86, 36.16], [-6.5, 0.83, 35.36], [-2.44, 0.83, 34.72], [-5.16, 5.86, 33.92], [-2.84, 5.86, 32.77], [-5.5, 0.82, 31.95], [-7.36, 5.85, 31.37], [-4.15, 5.81, 30.48], [-7.67, 0.82, 29.44], [-4.44, 0.73, 28.55], [-6.37, 5.79, 27.97], [-1.12, 0.83, 40.81], [-10.82, 0.83, 39.49], [-1.55, 2.51, 38.8], [-9.35, 2.5, 38.16], [-0.23, 0.83, 37.31], [-9.73, 0.83, 36.16], [-0.59, 2.51, 35.36], [-8.35, 2.5, 34.72], [-11.07, 0.83, 33.92], [-8.75, 0.83, 32.77], [-11.41, 2.52, 31.96], [-1.44, 0.84, 31.37], [-10.06, 0.89, 30.48], [-1.79, 2.53, 29.44], [-10.29, 2.63, 28.52], [-0.45, 0.9, 27.98]], "relaxed_positions_A": [[-1.01, 3.35, 7.19], [-0.47, 0.0, 7.19], [-4.51, 0.0, 8.44], [-2.88, 3.36, 8.44], [-5.91, 3.35, 8.3], [-1.48, 6.71, 8.3], [-4.9, 2.18, 8.29], [-2.49, 1.18, 8.29], [-4.9, 4.53, 8.29], [-2.49, 5.53, 8.29], [-0.6, 6.71, 9.59], [-0.88, 3.35, 9.59], [-3.94, 6.71, 10.58], [-3.46, 3.36, 10.58], [-1.45, 3.36, 11.75], [-5.94, 0.0, 11.76], [-2.97, 6.71, 11.77], [-4.42, 3.35, 11.78], [-2.01, 5.51, 11.77], [-5.38, 4.55, 11.78], [-2.01, 1.2, 11.77], [-5.38, 2.16, 11.77], [-3.47, 3.35, 12.98], [-3.92, 6.71, 12.98], [-0.96, 3.35, 13.94], [-0.52, 6.71, 13.94], [-4.43, 6.71, 15.14], [-2.96, 3.35, 15.14], [-5.91, 3.35, 15.14], [-1.48, 6.71, 15.14], [-4.95, 2.16, 15.14], [-2.44, 1.2, 15.14], [-4.95, 4.55, 15.14], [-2.44, 5.51, 15.14], [-0.52, 6.71, 16.34], [-0.96, 3.35, 16.34], [-3.92, 0.0, 17.3], [-3.47, 3.35, 17.3], [-1.48, 3.35, 18.49], [-5.91, 6.71, 18.49], [-2.96, 6.71, 18.49], [-4.43, 3.35, 18.49], [-1.99, 5.51, 18.49], [-5.4, 4.55, 18.49], [-1.99, 1.2, 18.49], [-5.4, 2.16, 18.49], [-3.47, 3.35, 19.69], [-3.92, 6.71, 19.69], [-0.96, 3.35, 20.65], [-0.52, 6.71, 20.65], [-4.44, -0.0, 21.85], [-2.96, 3.36, 21.84], [-5.92, 3.35, 21.86], [-1.48, 6.71, 21.85], [-4.94, 2.16, 21.86], [-2.44, 1.2, 21.86], [-4.96, 4.55, 21.87], [-2.45, 5.52, 21.84], [-0.51, 6.69, 23.05], [-1.0, 3.38, 23.04], [-3.91, 6.68, 24.02], [-3.43, 3.43, 24.02], [-1.51, 3.42, 25.23], [-5.89, -0.0, 25.2], [-2.94, 0.1, 25.21], [-4.48, 3.41, 25.15], [-1.97, 5.61, 25.29], [-5.49, 4.56, 25.09], [-1.98, 1.28, 25.12], [-5.39, 2.17, 25.06], [-3.6, 3.52, 26.41], [-3.91, 0.23, 26.4], [-6.93, 3.35, 7.19], [-6.38, 0.0, 7.19], [-10.43, 0.0, 8.44], [-8.79, 3.36, 8.44], [-11.82, 3.35, 8.3], [-7.4, 6.71, 8.3], [-10.81, 2.18, 8.29], [-8.41, 1.18, 8.29], [-10.81, 4.53, 8.29], [-8.41, 5.53, 8.29], [-6.51, 6.71, 9.59], [-6.79, 3.35, 9.59], [-9.85, 6.71, 10.58], [-9.37, 3.36, 10.58], [-7.37, 3.36, 11.75], [-0.02, 0.0, 11.76], [-8.88, 6.71, 11.77], [-10.33, 3.35, 11.78], [-7.93, 5.51, 11.77], [-11.29, 4.55, 11.78], [-7.93, 1.2, 11.77], [-11.29, 2.16, 11.77], [-9.38, 3.35, 12.98], [-9.83, 6.71, 12.98], [-6.88, 3.35, 13.94], [-6.43, 6.71, 13.94], [-10.35, 6.71, 15.14], [-8.87, 3.35, 15.14], [0.0, 3.35, 15.14], [-7.39, 6.71, 15.14], [-10.86, 2.16, 15.14], [-8.35, 1.2, 15.14], [-10.86, 4.55, 15.14], [-8.35, 5.51, 15.14], [-6.43, 6.71, 16.34], [-6.88, 3.35, 16.34], [-9.83, 0.0, 17.3], [-9.38, 3.35, 17.3], [-7.39, 3.35, 18.49], [0.0, 6.71, 18.49], [-8.87, 6.71, 18.49], [-10.35, 3.35, 18.49], [-7.91, 5.51, 18.49], [-11.31, 4.55, 18.49], [-7.91, 1.2, 18.49], [-11.31, 2.16, 18.49], [-9.38, 3.35, 19.69], [-9.83, 6.71, 19.69], [-6.88, 3.35, 20.65], [-6.43, 6.71, 20.65], [-10.35, 0.0, 21.85], [-8.87, 3.35, 21.84], [-0.01, 3.36, 21.86], [-7.39, 0.0, 21.85], [-10.87, 2.16, 21.87], [-8.37, 1.19, 21.84], [-10.86, 4.55, 21.86], [-8.36, 5.51, 21.86], [-6.42, 0.02, 23.05], [-6.91, 3.32, 23.04], [-9.83, 0.02, 24.02], [-9.35, 3.28, 24.02], [-7.43, 3.28, 25.23], [-11.8, 0.0, 25.2], [-8.85, 6.61, 25.21], [-10.39, 3.3, 25.15], [-7.89, 5.42, 25.12], [-11.3, 4.53, 25.06], [-7.89, 1.1, 25.29], [-11.4, 2.15, 25.09], [-9.51, 3.18, 26.41], [-9.82, 6.48, 26.4], [-6.95, 2.51, 40.81], [-4.82, 2.51, 39.49], [-7.38, 4.19, 38.79], [-3.35, 4.19, 38.16], [-6.06, 2.51, 37.3], [-3.73, 2.51, 36.16], [-6.42, 4.19, 35.36], [-2.35, 4.19, 34.72], [-5.08, 2.51, 33.92], [-2.76, 2.52, 32.76], [-5.44, 4.17, 31.95], [-7.29, 2.49, 31.37], [-4.1, 2.45, 30.46], [-7.65, 4.15, 29.43], [-4.32, 4.05, 28.51], [-6.32, 2.47, 27.99], [-1.04, 4.19, 40.81], [-10.73, 4.18, 39.49], [-1.46, 5.87, 38.79], [-9.27, 5.86, 38.16], [-0.15, 4.19, 37.3], [-9.64, 4.19, 36.16], [-0.5, 5.87, 35.36], [-8.26, 5.86, 34.72], [-10.99, 4.19, 33.92], [-8.67, 4.18, 32.76], [-11.35, 5.89, 31.95], [-1.38, 4.21, 31.37], [-10.01, 4.25, 30.46], [-1.73, 5.9, 29.43], [-10.27, 6.0, 28.53], [-0.41, 4.23, 27.99], [-6.95, 5.87, 40.81], [-4.82, 5.86, 39.49], [-7.38, 0.84, 38.79], [-3.35, 0.83, 38.16], [-6.06, 5.87, 37.3], [-3.73, 5.86, 36.16], [-6.42, 0.83, 35.36], [-2.35, 0.83, 34.72], [-5.08, 5.87, 33.92], [-2.76, 5.87, 32.76], [-5.44, 0.81, 31.95], [-7.3, 5.85, 31.37], [-4.09, 5.8, 30.47], [-7.64, 0.8, 29.43], [-4.36, 0.7, 28.53], [-6.31, 5.79, 28.01], [-1.04, 0.84, 40.81], [-10.73, 0.83, 39.49], [-1.46, 2.51, 38.79], [-9.27, 2.51, 38.16], [-0.15, 0.83, 37.3], [-9.64, 0.83, 36.16], [-0.5, 2.51, 35.36], [-8.26, 2.51, 34.72], [-10.99, 0.84, 33.92], [-8.67, 0.83, 32.76], [-11.36, 2.53, 31.95], [-1.38, 0.85, 31.37], [-10.01, 0.9, 30.47], [-1.73, 2.55, 29.43], [-10.24, 2.65, 28.51], [-0.4, 0.91, 28.01]], "largest_force_eV_per_A": 0.024}, "run_times": ["structure search with the learned potential PET-MAD and D3 (208 atoms): 742 s on 16 vCPUs (AMD EPYC).", "r²SCAN+rVV10 potentials and edges of a bulk crystal in our DFT code (12 atoms): 5 s on 16 vCPUs (AMD EPYC).", "HSE06 band edges of a bulk crystal in our DFT code (12 atoms): 121 s on 16 vCPUs (Intel Xeon).", "r²SCAN+rVV10 relaxation of a slab in our DFT code, 6 runs (144 to 208 atoms): 605 to 12,516 s each on 16 vCPUs (AMD EPYC).", "r²SCAN+rVV10 single point of a slab in our DFT code, 2 runs (208 atoms): 1,142 to 4,015 s each on 60 vCPUs (AMD EPYC, Intel Xeon).", "r²SCAN+rVV10 single point of a slab in our DFT code (144 atoms): 916 s on 16 vCPUs (AMD EPYC).", "r²SCAN+rVV10 relaxation of a slab in our DFT code, 2 runs (64 atoms): 140 to 401 s each on 16 vCPUs (AMD EPYC, Intel Xeon).", "r²SCAN+rVV10 single point of a slab in our DFT code, 2 runs (64 atoms): 67 to 125 s each on 16 vCPUs (AMD EPYC)."]}